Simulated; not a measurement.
{"material": "amorphous Si₅₁Al₃₀La₁₉ oxynitride with 39% N", "family": "silicate, aluminate and oxynitride glasses", "design": {"Al": 30, "Mg": 0, "Sr": 0, "La": 19, "Y": 0, "Sc": 0, "Ta": 0, "Ti": 0, "nitrogen": 39}, "nominal_atomic_percent": {"Si": 20.66, "Al": 12.15, "La": 7.7, "O": 36.29, "N": 23.2}, "method": "One small cell of this glass, which a learned potential quenched from the melt. r²SCAN in the DFT code relaxed the atoms without spin, in a cell whose volume the potential had set, and HSE06 was run on the result. A gap lies between a cell's highest filled and lowest empty levels at Γ, so tail and defect states count. The formation energy is from the elements' crystals and O₂ and N₂ molecules, with no correction. The quench is many orders of magnitude faster than any real melt's, and the glass has no hydrogen or pores, so a deposited film may be denser or lighter. This composition may crystallise, unmix or lose nitrogen when it is really melted.", "check_against_measurements": "None of these values has been checked against measurements.", "atoms_in_the_cell": {"Al": 10, "La": 6, "N": 18, "O": 29, "Si": 16}, "shows_crystalline_order": false, "formation_energy_ev_per_atom": -2.349, "r2scan_gap_ev": 3.181, "hse06_gap_ev": 4.175, "relaxation": {"converged": true, "steps": 7, "energy_change_ev": -0.126, "largest_force_left_ev_per_angstrom": 0.022}, "structure_from_the_learned_potential": {"cubic_cell_side_angstrom": 10.054, "positions_angstrom": {"Al": [[4.69, 5.208, 1.313], [7.67, 2.173, 8.921], [8.772, 8.293, 3.168], [0.635, 4.191, 3.651], [8.763, 9.408, 9.331], [9.806, 6.811, 8.571], [9.844, 3.953, 8.007], [6.603, 0.725, 1.897], [0.067, 1.146, 7.277], [5.566, 4.734, 8.572]], "La": [[1.377, 8.236, 4.8], [2.237, 3.275, 0.34], [2.463, 4.617, 6.247], [8.429, 1.778, 4.507], [8.197, 3.972, 1.587], [7.898, 5.651, 5.52]], "N": [[9.307, 8.375, 7.864], [6.125, 6.367, 0.933], [1.665, 5.675, 4.059], [2.702, 8.814, 0.732], [5.628, 4.836, 2.93], [0.588, 7.511, 2.273], [6.095, 2.849, 8.139], [3.838, 1.405, 0.026], [6.769, 2.263, 2.894], [0.044, 9.771, 0.61], [6.665, 1.602, 0.272], [8.802, 7.843, 5.041], [2.975, 6.011, 1.226], [3.762, 2.405, 6.545], [2.16, 1.061, 2.214], [4.676, 3.97, 10.035], [4.127, 9.573, 7.043], [6.277, 3.313, 5.301]], "O": [[3.235, 8.447, 3.607], [7.575, 9.486, 2.574], [4.063, 2.609, 3.517], [4.832, 9.935, 2.095], [9.58, 0.139, 5.959], [10.002, 9.881, 3.365], [4.708, 4.751, 7.029], [8.814, 0.925, 8.484], [8.747, 6.366, 9.939], [6.673, 6.065, 8.437], [9.671, 2.764, 6.732], [9.647, 2.11, 2.072], [5.402, 9.752, 4.634], [1.248, 7.262, 9.614], [3.937, 7.218, 8.823], [5.337, 7.581, 6.429], [5.639, 7.562, 3.357], [7.279, 8.531, 9.733], [1.743, 0.794, 7.495], [7.131, 9.581, 6.539], [2.643, 0.628, 4.969], [1.489, 4.006, 8.437], [9.005, 4.091, 4.087], [1.513, 2.816, 4.266], [0.736, 4.648, 1.893], [2.647, 7.117, 6.586], [9.656, 5.554, 7.308], [8.784, 3.494, 9.327], [7.965, 6.495, 2.978]], "Si": [[5.596, 9.209, 6.16], [2.93, 7.277, 0.046], [1.576, 6.087, 2.387], [2.662, 1.769, 3.766], [6.397, 6.372, 2.607], [0.361, 0.684, 2.03], [7.187, 6.909, 9.766], [3.392, 0.267, 1.169], [5.224, 2.313, 9.72], [4.738, 8.873, 3.422], [5.648, 3.245, 3.69], [8.665, 8.865, 6.381], [5.247, 3.149, 6.628], [3.104, 0.885, 6.604], [0.993, 8.418, 0.9], [3.908, 7.838, 7.277]]}}, "structure_relaxed_by_dft": {"cubic_cell_side_angstrom": 10.054, "positions_angstrom": {"Al": [[4.728, 5.215, 1.304], [7.667, 2.165, 8.9], [8.75, 8.302, 3.197], [0.617, 4.185, 3.648], [8.748, 9.415, 9.325], [9.807, 6.821, 8.559], [9.83, 3.966, 8.016], [6.607, 0.718, 1.885], [0.067, 1.157, 7.257], [5.577, 4.726, 8.573]], "La": [[1.402, 8.269, 4.776], [2.283, 3.295, 0.349], [2.45, 4.639, 6.262], [8.37, 1.755, 4.502], [8.14, 3.934, 1.571], [7.896, 5.678, 5.494]], "N": [[9.307, 8.386, 7.863], [6.152, 6.375, 0.932], [1.655, 5.662, 4.087], [2.716, 8.81, 0.707], [5.682, 4.828, 2.918], [0.625, 7.492, 2.268], [6.074, 2.827, 8.134], [3.85, 1.416, 0.053], [6.73, 2.248, 2.897], [0.017, 9.734, 0.635], [6.699, 1.607, 0.276], [8.784, 7.837, 5.06], [2.994, 5.997, 1.23], [3.723, 2.425, 6.558], [2.15, 1.049, 2.207], [4.73, 3.958, 10.052], [4.127, 9.582, 7.033], [6.238, 3.3, 5.302]], "O": [[3.254, 8.422, 3.569], [7.584, 9.506, 2.587], [4.032, 2.638, 3.51], [4.838, 9.932, 2.104], [9.549, 0.158, 5.949], [10.016, 9.855, 3.376], [4.711, 4.746, 7.033], [8.843, 0.937, 8.495], [8.76, 6.431, 9.939], [6.704, 6.04, 8.443], [9.671, 2.781, 6.737], [9.616, 2.076, 2.077], [5.409, 9.731, 4.646], [1.259, 7.259, 9.611], [3.945, 7.205, 8.818], [5.357, 7.584, 6.461], [5.657, 7.545, 3.39], [7.249, 8.558, 9.7], [1.729, 0.771, 7.465], [7.122, 9.601, 6.554], [2.658, 0.629, 4.958], [1.474, 4.024, 8.463], [8.978, 4.081, 4.066], [1.484, 2.802, 4.251], [0.756, 4.633, 1.9], [2.641, 7.141, 6.596], [9.678, 5.565, 7.299], [8.726, 3.531, 9.302], [7.989, 6.518, 2.971]], "Si": [[5.6, 9.204, 6.172], [2.939, 7.261, 0.036], [1.586, 6.065, 2.407], [2.647, 1.773, 3.762], [6.423, 6.383, 2.598], [0.352, 0.666, 2.042], [7.193, 6.933, 9.752], [3.4, 0.258, 1.176], [5.25, 2.296, 9.726], [4.75, 8.865, 3.428], [5.627, 3.242, 3.696], [8.663, 8.881, 6.389], [5.223, 3.141, 6.633], [3.093, 0.89, 6.598], [1.006, 8.405, 0.896], [3.911, 7.847, 7.275]]}}, "run_times": ["a learned potential's quench at 7 K/ps in LAMMPS, 4 melts to a run, 4 runs (400 atoms): 4,676 to 4,713 s each on 4 vCPUs (AMD EPYC).", "a learned potential's quench of 6 small cells in LAMMPS (79 atoms): 247 s on 4 vCPUs (AMD EPYC).", "r²SCAN relaxation, 6 runs (79 atoms): 23 to 71 s each on 16 vCPUs (AMD EPYC, Intel Xeon).", "r²SCAN single point, 6 runs (79 atoms): 6 to 14 s each on 16 vCPUs (AMD EPYC).", "HSE06 single point, 6 runs (79 atoms): 12 to 36 s each on 16 vCPUs (AMD EPYC, Intel Xeon)."]}